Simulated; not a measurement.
{"material": "Pnma BaBr₂(100) on R-3c AlF₃(01-12)", "family": "junctions of semiconductors and insulators", "design": {"substrate": "AlF3", "film": "BaBr2", "fit": 1}, "method": "One abrupt interface between two stoichiometric slabs in vacuum, at 0 K, with the film strained to the substrate. Indices are on the axes of each space group's standard setting. Each crystal was relaxed beforehand in r²SCAN+rVV10 in VASP. The learned potential PET-MAD ranked its faces and endings, and with D3 chose the arrangement, and but for magnetic metals and some other magnets set the film's thinning and inner displacements and each slab's far face, which DFT holds as they are. r²SCAN+rVV10 in our DFT code (PAW, 480 eV, dipole correction) relaxed up to 6 Å on each side of the interface, and the same atoms of each slab alone, for up to three pairs of endings. The values are those of the pair with the highest work of separation less the cost of its two cuts, which is the potential's less what the bare slabs gain in DFT. Band edges are those of the unstrained bulk crystals in HSE06, plus any spin–orbit shift from r²SCAN in VASP, lined up by the atoms' potentials in each slab's middle, and followed to the interface along any field there.", "check_against_measurements": {"summary": "The valence offsets were compared with published measurements on 103 pairs, whatever face was measured, and the conduction offsets on 40, many of them derived from measured gaps. They were 0.91 and 0.93 eV off (root mean square). Half of the valence offsets were within 0.38 eV, but 19 missed by over 1 eV, and the worst by 3.9 eV. Sorted afterwards, those with a face that is said to be made neutral by a partly filled plane, or with a warning of a field, did no better than predicting no change, and those with a gap of over 6 eV were about 1.2 eV off. The work and the dipole are unchecked. About a fifth of the library was added after this comparison: most of its magnets, ordered alloys and semimetals, every crystal of over 24 atoms, and those with Pr, Nd or a noble gas.", "properties": {"valence offset": {"bar": "missed, with a mean error in a change of 0.92 eV, against a bar of 0.35 and 1.76 for predicting no change", "least_change_taken_as_resolved": "0.95 eV"}, "conduction offset": {"bar": "missed, with a mean error in a change of 0.70 eV, against a bar of 0.35 and 1.42 for predicting no change", "least_change_taken_as_resolved": "0.95 eV"}}}, "known_limit": "Our DFT code often warns that a k-mesh, which is shifted off Γ, lacks the crystal's symmetry. For 107 bulk crystals with that warning, the HSE06 gaps were within 0.1 eV of VASP's. Its effect on the slabs is untested.", "warnings": ["Nothing tests how far the two crystals would react in time, or whether this interface could be grown. Other faces, endings or oxygen contents can give very different values."], "caution": "Some of these results are doubtful; see the notes after them.", "substrate": {"formula": "AlF3", "space_group": "R-3c", "lattice_lengths_A": [4.795, 4.795, 12.48], "face": "(01-12)", "cells_in_the_ending": 1, "outer_planes_before_relaxing": "F, F₂ at 1.4 Å, Al₂ at 1.7 Å, F₂ at 2.1 Å (the cut goes through a plane of F₂, and leaves it partly filled, with F)", "on_the_relaxed_bare_face": "each element's outermost atom lies at a depth of 0.0 Å for F and 1.6 Å for Al", "hse06_gap_eV": 10.75, "r2scan_rvv10_gap_without_spin_orbit_coupling_eV": 9.22, "spin_orbit_coupling_included": false, "bare_ionisation_energy_eV": 13.57, "bare_electron_affinity_eV": 2.83}, "film": {"formula": "BaBr2", "space_group": "Pnma", "lattice_lengths_A": [8.241, 4.939, 9.924], "face": "(100)", "cells_in_the_ending": 1, "outer_planes_before_relaxing": "Br, Br at 1.0 Å, Ba₂ at 1.8 Å, Br at 2.7 Å", "on_the_relaxed_bare_face": "each element's outermost atom lies at a depth of 0.0 Å for Br and 1.3 Å for Ba", "note": "The lattice lengths are the unstrained crystal's, and the bare levels the strained film's.", "hse06_gap_eV": 5.19, "r2scan_rvv10_gap_without_spin_orbit_coupling_eV": 4.68, "spin_orbit_coupling_included": true, "bare_ionisation_energy_eV": 7.73, "bare_electron_affinity_eV": 2.54}, "fit": "1 cell of BaBr₂(100) on 2 of AlF₃(01-12), with [010] along [2-1-10], in 47.9 Å² and 126 atoms; the film is strained by +0.7% and −2.9% in the plane and +1.4% along its normal", "values": {"valence_offset_eV": 3.98, "conduction_offset_eV": -1.57, "work_of_separation_J_per_m2": 0.99, "shortest_distance_across_A": 2.43, "interface_dipole_eV": -1.86, "alignment": "straddling (type I), with the lower conduction edge in BaBr₂ and the higher valence edge in BaBr₂"}, "standard_errors": {}, "definitions": {"valence_offset_eV": "The film's valence edge less the substrate's.", "conduction_offset_eV": "The film's conduction edge less the substrate's.", "work_of_separation_J_per_m2": "The energy to part the interface into two relaxed slabs, with the film still strained.", "shortest_distance_across_A": "The shortest distance between an atom of the substrate and one of the film.", "interface_dipole_eV": "How far joining raises the film's levels against the substrate's, from where a common vacuum level puts them."}, "search": ["the learned potential PET-MAD, with D3's dispersion, relaxed 32 placings of 2 pairs of endings, and has a work of separation of 0.95 J/m² for this one", "AlF₃ ends, before relaxing and in one cell of its face, in F, F₂ at 1.4 Å, Al₂ at 1.7 Å, F₂ at 2.1 Å (the cut goes through a plane of F₂, and leaves it partly filled, with F)", "BaBr₂ ends, before relaxing and in one cell of its face, in Br, Br at 1.0 Å, Ba₂ at 1.8 Å, Br at 2.7 Å"], "other_endings": ["in the same DFT with BaBr₂ ending in Br, Br at 1.4 Å, Ba₂ at 2.3 Å, which ranks 0.04 J/m² behind: valence offset +4.03 eV, conduction offset −1.52 eV, dipole −1.82 eV and work of separation 0.99 J/m², with a bare ionisation energy of 7.72 eV for BaBr₂ and Ba–F nearest across (its joined cell's furthest atom, of Br, moved 4.23 Å; less sure, for a rearranged joined cell and a rearranged bare slab)"], "bonding": "shortest distance across 2.43 Å (Ba–F, the film's atom first); contacts within 1.17 times their covalent radii and 0.7 Å of both atoms' shortest: Ba–F 4.2 per nm² at 2.43–2.65 Å, Br–Al 4.2 per nm² at 2.53–2.68 Å", "structure": {"cell_A": [[4.795, 0.0, 0.0], [0.0, 9.994, 0.0], [0.0, 0.0, 56.0]], "symbols": "F F F Al Al F F F F F F Al Al F F F F F F Al Al F F F F F F Al Al F F F F F F Al Al F F F F F F Al Al F F F F F F Al Al F F F F F F Al Al F F F F F F Al Al F F F F F F Al Al F F F F F F Al Al F F F F F F Al Al F F F Br Br Ba Ba Br Br Br Br Ba Ba Br Br Br Br Ba Ba Br Br Br Br Ba Ba Br Br Br Br Ba Ba Br Br", "substrate_atoms": 96, "positions_from_the_learned_potential_A": [[4.31, 1.12, 7.32], [1.52, 2.05, 8.7], [1.11, 4.5, 8.65], [0.03, 0.99, 8.9], [2.39, 3.46, 9.25], [3.43, 4.88, 9.36], [3.85, 2.48, 9.41], [1.85, 3.39, 10.9], [0.47, 0.88, 10.76], [3.83, 4.3, 12.19], [3.35, 1.81, 12.2], [2.4, 3.29, 12.6], [0.01, 0.79, 12.52], [0.96, 2.27, 12.91], [1.44, 4.77, 12.91], [4.31, 0.69, 14.29], [2.88, 3.19, 14.29], [1.44, 1.61, 15.67], [0.96, 4.11, 15.67], [4.8, 0.59, 16.02], [2.4, 3.09, 16.02], [3.35, 4.57, 16.37], [3.84, 2.07, 16.37], [1.91, 2.99, 17.75], [0.48, 0.49, 17.75], [3.84, 3.91, 19.13], [3.35, 1.41, 19.13], [2.4, 2.89, 19.48], [4.8, 0.4, 19.48], [0.96, 1.88, 19.83], [1.44, 4.38, 19.83], [4.31, 0.3, 21.21], [2.88, 2.8, 21.21], [1.46, 1.21, 22.63], [0.95, 3.69, 22.62], [4.79, 0.2, 22.93], [2.4, 2.7, 22.97], [3.34, 4.19, 23.29], [3.85, 1.7, 23.29], [2.01, 2.61, 24.78], [0.43, 0.17, 24.68], [3.85, 3.55, 26.3], [3.35, 1.01, 26.26], [2.39, 2.52, 26.58], [0.02, 9.99, 26.41], [0.91, 1.51, 26.83], [1.42, 4.04, 26.82], [2.72, 2.46, 28.32], [4.31, 6.12, 7.32], [1.52, 7.04, 8.7], [1.11, 9.5, 8.65], [0.03, 5.98, 8.9], [2.39, 8.46, 9.25], [3.43, 9.88, 9.36], [3.85, 7.48, 9.41], [1.85, 8.39, 10.9], [0.47, 5.88, 10.76], [3.83, 9.3, 12.19], [3.35, 6.81, 12.2], [2.4, 8.29, 12.6], [0.01, 5.79, 12.52], [0.96, 7.27, 12.91], [1.44, 9.77, 12.91], [4.31, 5.69, 14.29], [2.88, 8.19, 14.29], [1.44, 6.61, 15.67], [0.96, 9.11, 15.67], [4.8, 5.59, 16.02], [2.4, 8.09, 16.02], [3.35, 9.57, 16.37], [3.84, 7.07, 16.37], [1.91, 7.99, 17.75], [0.48, 5.49, 17.75], [3.84, 8.91, 19.13], [3.35, 6.41, 19.13], [2.4, 7.89, 19.48], [4.8, 5.39, 19.48], [0.96, 6.87, 19.83], [1.44, 9.37, 19.83], [4.31, 5.29, 21.21], [2.88, 7.79, 21.21], [1.46, 6.19, 22.58], [0.96, 8.71, 22.6], [0.0, 5.19, 22.92], [2.41, 7.69, 22.92], [3.35, 9.18, 23.29], [3.87, 6.68, 23.29], [1.94, 7.58, 24.64], [0.47, 5.04, 24.66], [3.87, 8.5, 26.05], [3.32, 5.97, 26.07], [2.4, 7.51, 26.36], [0.01, 5.04, 26.38], [0.88, 6.55, 26.6], [1.51, 9.05, 26.6], [2.64, 7.38, 28.06], [2.08, 4.37, 48.68], [2.08, 0.39, 48.41], [2.07, 7.47, 47.01], [4.47, 2.49, 47.35], [4.47, 5.59, 46.19], [4.47, 9.5, 45.42], [2.08, 2.84, 44.83], [2.08, 6.92, 43.82], [2.08, 9.97, 42.95], [4.47, 4.97, 42.97], [4.47, 1.9, 42.05], [4.47, 7.87, 41.11], [2.07, 4.54, 40.62], [2.07, 0.51, 39.68], [2.07, 7.44, 38.77], [4.47, 2.44, 38.79], [4.47, 5.51, 37.88], [4.47, 9.54, 36.93], [2.08, 2.88, 36.44], [2.08, 6.9, 35.5], [2.08, 9.97, 34.59], [4.47, 4.97, 34.61], [4.47, 1.93, 33.7], [4.47, 7.82, 32.76], [2.09, 4.54, 32.15], [2.07, 0.54, 31.4], [2.07, 7.43, 30.43], [4.44, 2.42, 30.34], [4.56, 5.31, 29.07], [4.52, 9.55, 28.9]], "relaxed_positions_A": [[4.31, 1.12, 7.32], [1.52, 2.05, 8.7], [1.11, 4.5, 8.65], [0.03, 0.99, 8.9], [2.39, 3.46, 9.25], [3.43, 4.88, 9.36], [3.85, 2.48, 9.41], [1.85, 3.39, 10.9], [0.47, 0.88, 10.76], [3.83, 4.3, 12.19], [3.35, 1.81, 12.2], [2.4, 3.29, 12.6], [0.01, 0.79, 12.52], [0.96, 2.27, 12.91], [1.44, 4.77, 12.91], [4.31, 0.69, 14.29], [2.88, 3.19, 14.29], [1.44, 1.61, 15.67], [0.96, 4.11, 15.67], [4.8, 0.59, 16.02], [2.4, 3.09, 16.02], [3.35, 4.57, 16.37], [3.84, 2.07, 16.37], [1.91, 2.99, 17.75], [0.48, 0.49, 17.75], [3.84, 3.91, 19.13], [3.35, 1.41, 19.13], [2.4, 2.89, 19.48], [4.8, 0.4, 19.48], [0.96, 1.88, 19.83], [1.44, 4.38, 19.83], [4.31, 0.3, 21.21], [2.88, 2.8, 21.21], [1.45, 1.22, 22.62], [0.95, 3.69, 22.61], [4.79, 0.21, 22.93], [2.4, 2.7, 22.98], [3.34, 4.2, 23.28], [3.85, 1.7, 23.28], [2.01, 2.61, 24.77], [0.42, 0.17, 24.67], [3.84, 3.56, 26.29], [3.35, 1.01, 26.25], [2.39, 2.52, 26.58], [0.01, 9.99, 26.41], [0.91, 1.51, 26.81], [1.42, 4.04, 26.8], [2.72, 2.47, 28.31], [4.31, 6.12, 7.32], [1.52, 7.04, 8.7], [1.11, 9.5, 8.65], [0.03, 5.98, 8.9], [2.39, 8.46, 9.25], [3.43, 9.88, 9.36], [3.85, 7.48, 9.41], [1.85, 8.39, 10.9], [0.47, 5.88, 10.76], [3.83, 9.3, 12.19], [3.35, 6.81, 12.2], [2.4, 8.29, 12.6], [0.01, 5.79, 12.52], [0.96, 7.27, 12.91], [1.44, 9.77, 12.91], [4.31, 5.69, 14.29], [2.88, 8.19, 14.29], [1.44, 6.61, 15.67], [0.96, 9.11, 15.67], [4.8, 5.59, 16.02], [2.4, 8.09, 16.02], [3.35, 9.57, 16.37], [3.84, 7.07, 16.37], [1.91, 7.99, 17.75], [0.48, 5.49, 17.75], [3.84, 8.91, 19.13], [3.35, 6.41, 19.13], [2.4, 7.89, 19.48], [4.8, 5.39, 19.48], [0.96, 6.87, 19.83], [1.44, 9.37, 19.83], [4.31, 5.29, 21.21], [2.88, 7.79, 21.21], [1.45, 6.2, 22.59], [0.96, 8.71, 22.6], [0.0, 5.19, 22.93], [2.41, 7.69, 22.92], [3.35, 9.18, 23.27], [3.86, 6.68, 23.27], [1.94, 7.58, 24.63], [0.46, 5.04, 24.66], [3.87, 8.51, 26.04], [3.32, 5.99, 26.08], [2.39, 7.52, 26.36], [0.01, 5.05, 26.39], [0.88, 6.56, 26.59], [1.5, 9.05, 26.6], [2.64, 7.39, 28.05], [2.07, 4.39, 48.66], [2.07, 0.42, 48.4], [2.07, 7.49, 46.99], [4.47, 2.51, 47.33], [4.46, 5.61, 46.17], [4.47, 9.53, 45.4], [2.07, 2.86, 44.81], [2.07, 6.95, 43.8], [2.07, 9.99, 42.93], [4.47, 4.99, 42.95], [4.47, 1.93, 42.04], [4.47, 7.89, 41.09], [2.07, 4.56, 40.61], [2.07, 0.53, 39.66], [2.07, 7.46, 38.75], [4.47, 2.46, 38.77], [4.47, 5.53, 37.86], [4.47, 9.56, 36.91], [2.07, 2.9, 36.42], [2.07, 6.92, 35.48], [2.07, 9.99, 34.57], [4.47, 4.99, 34.59], [4.47, 1.94, 33.69], [4.46, 7.85, 32.73], [2.09, 4.53, 32.14], [2.06, 0.54, 31.39], [2.08, 7.43, 30.42], [4.43, 2.41, 30.35], [4.56, 5.3, 29.04], [4.52, 9.55, 28.88]], "largest_force_eV_per_A": 0.098}, "notes_on_the_results": {"warnings": ["AlF₃'s bare levels, and so the dipole, are those of its partly filled plane, and may be far from a real surface's. So may the line-up, where the crystals hardly bond."]}, "run_times": ["structure search with the learned potential PET-MAD and D3 (126 atoms): 526 s on 16 vCPUs (AMD EPYC).", "r²SCAN+rVV10 potentials and edges of a bulk crystal in our DFT code, 2 runs (8 to 12 atoms): 6 to 9 s each on 16 vCPUs (AMD EPYC).", "HSE06 band edges of a bulk crystal in our DFT code, 2 runs (8 to 12 atoms): 10 to 11 s each on 16 vCPUs (Intel Xeon).", "r²SCAN+rVV10 relaxation of a slab in our DFT code, 5 runs (30 to 126 atoms): 23 to 435 s each on 16 vCPUs (AMD EPYC).", "r²SCAN+rVV10 single point of a slab in our DFT code, 5 runs (30 to 126 atoms): 14 to 137 s each on 16 vCPUs (AMD EPYC, Intel Xeon)."]}